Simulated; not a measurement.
{"subject": "a clean grain boundary", "material": "WC (WC type)", "boundary": "(10-13) twin boundary", "method": "Plane-wave PAW DFT in our DFT code, at 0 K, without vibrations or spin–orbit coupling. The cell is a periodic bicrystal of 52 atoms, with two equivalent boundaries about 12 Å apart. r²SCAN relaxed its atoms (to 0.01 eV/Å, from a shaken start in place of the program's test for saddles) and its third vector, with the other two held at r²SCAN's bulk lattice. The boundary's energy is the bicrystal's excess over the perfect crystal, on the same k-points in the plane. The work of separation is the energy to part one boundary into two faces in 2 times its repeat, so it has no plastic work and no larger reconstruction. The faces are as the cut leaves them, and may keep part of the boundary. They may also be rough, or rebuild within that repeat as they relax. r²SCAN relaxed the faces on a coarser mesh, and their energy is on one as fine as the bicrystal's. Wherever its k-points in the plane aren't the bicrystal's, the work counts from a further single point of the bicrystal on them. The values in PBEsol and RPBE are single points on r²SCAN's structures, scaled evenly to each method's own bulk volume. The bicrystal's mesh has 150 k-points, a Gaussian smearing of 0.15 eV is extrapolated to none, and the smooth cutoff's middle is 450 eV in r²SCAN, 450 eV in PBEsol and 450 eV in RPBE. The search for lower electronic states was on for these energies.", "search": "Potentials only proposed the structures. 641 trials, many with annealing, varied the grains' slide and the boundary's number of atoms, in repeats of up to 2 coincidence cells, at the crystal's own composition. Most ran on the learned potential NEP89, and the learned potential PET-MAD ranked the best. The first two searches, which were independent, ended on the same energy. r²SCAN relaxed 2 candidates, and this is the lowest that ended soundly, or the simplest within 0.003 J/m² plus 0.7% of it. The cut is the weaker in r²SCAN of the two weakest that the potential found in 590 trials, in the boundary's own repeat and a larger one. It tried flat and wavy cuts, and others from annealing which side each atom goes to, on a fitted count of broken bonds.", "lab_check": "Our energies of conducting compounds' boundaries have no lab check, as we found no usable measurement.", "our_tests": "These are of samples from all our crystals. Of 62 boundaries searched again, about three times as long and from other seeds, 4 fell by 3 to 5% in energy and no other by over 1%. In 30, grains 1.7 times as thick changed the energy by 1.3% on average (at most 6.5%), and the excess volume by 0.03 Å (10% of its mean). Relaxing 13 again, with no symmetry and the program's own tolerances and test for saddles, left 12 within 0.5%, while one grain of the other transformed. On six, VASP's r²SCAN was within 3% of our DFT code's in the work of separation, and in the energy within 4%, or 0.003 J/m² for a twin of 0.02.", "doubts": ["Its work of separation is an upper bound, as a larger repeat or a further search may find a weaker cut."], "geometry": {"relation": "The upper grain is the lower one turned by 180° about the boundary's normal.", "disorientation_deg": 72, "lower_grain's_directions": {"x": "[1-210]", "y": "[30-3-2]"}, "r²SCAN_lattice_constants_A": [2.913, 2.913, 2.836], "in_series": ["twins by 180° on planes through [1-210], at 41° (twice the plane's angle to (0001))", "twins by 180° about the boundary's normal"]}, "boundary_energy_J_m2": {"r²SCAN": 2.813, "PBEsol": 2.776, "RPBE": 2.585}, "work_of_separation_J_m2": {"r²SCAN": 6.04, "PBEsol": 6.62, "RPBE": 5.18}, "agreement": "The methods agree on the sign of the boundary's energy, and span 8% of r²SCAN's value. The methods agree on the sign of the work of separation, and span 24% of r²SCAN's value.", "r²SCAN_plain_faces": {"about": "r²SCAN relaxed the perfect crystal's slab, 14 Å thick or more and in its smallest repeat, at the flat cut on this plane that the potential found weakest. Where the grains' planes differ, it's the mean of their two slabs. They weren't rebuilt, and here lie well above the faces that the boundary's own cut leaves. The work to those faces is the work of that cleaving less the boundary's energy.", "work_of_cleaving_the_perfect_crystal_J_m2": 10.15, "work_of_separation_to_those_faces_J_m2": 7.34}, "r²SCAN_form": {"about": "A bond joins unlike atoms within 2.75 Å, so any between like atoms go uncounted. An atom is disturbed if its nearest shells, of twelve or more atoms, lie, as a root mean square, over a tenth of the shortest bond from their places in either grain. A hole's radius is the distance from its middle to the nearest nucleus. Counts are for one boundary.", "excess_volume_A3_per_A2": 0.07, "repeat_in_coincidence_cells": 1, "repeat's_area_A2": 23.5, "the_boundary's_plane_is": "no mirror or glide plane", "disturbed_atoms_per_nm2": 46.7, "net_bonds_missing_per_nm2": 12.7, "bonds_cut_in_separation_per_nm2": 31.9, "shortest_distances_A": {"bicrystal": {"C–C": 1.52, "C–W": 2.08, "W–W": 2.69}, "bulk": {"C–C": 2.84, "C–W": 2.2, "W–W": 2.84}}, "roomiest_hole's_radius_A": {"bicrystal": 1.94, "bulk": 1.82}}, "r²SCAN_sites": {"about": "The 11 most disturbed of the boundary's unlike sites, and then the bulk's.", "columns": ["element", "height_over_the_boundary_A", "in_each_repeat", "bonds", "shortest_bond_A", "mean_bond_A", "voronoi_volume_A3", "bader_charge_e"], "rows": [["W", -0.21, 1, 6, 2.08, 2.2, 11.2, 1.42], ["C", 0.37, 1, 5, 2.18, 2.25, 9.5, -1.1], ["C", -0.36, 1, 6, 2.17, 2.2, 10.3, -1.54], ["C", 1.61, 1, 5, 2.08, 2.12, 10.9, -1.46], ["W", 0.8, 1, 5, 2.17, 2.18, 11.0, 1.29], ["W", -1.29, 1, 4, 2.11, 2.15, 11.7, 0.98], ["C", -1.15, 1, 5, 2.25, 2.25, 9.7, -1.09], ["W", 1.53, 1, 6, 2.18, 2.21, 10.5, 1.47], ["W", 2.46, 1, 6, 2.12, 2.22, 10.8, 1.46], ["W", -1.97, 1, 6, 2.2, 2.22, 10.7, 1.49], ["C", -2.21, 1, 6, 2.15, 2.17, 10.2, -1.51], ["W", "bulk", null, 6, 2.2, 2.2, 10.4, 1.49], ["C", "bulk", null, 6, 2.2, 2.2, 10.4, -1.49]]}, "r²SCAN_other_forms": [{"repeat_in_coincidence_cells": 1, "boundary_energy_J_m2": 3.65, "excess_volume_A3_per_A2": 0.21}], "r²SCAN_structure": {"about": "The relaxed bicrystal, in Cartesian Å. One boundary lies at z = 11.58, and the other at about 0.", "cell": [[2.913, 0.0, 0.0], [-1.456, 8.081, 0.0], [0.0, 0.0, 23.151]], "atoms": ["C 0.00 7.06 0.37", "W 0.00 3.60 0.80", "W 1.46 5.92 1.53", "C 0.00 1.55 1.61", "C 1.46 3.88 2.38", "W 1.46 0.27 2.46", "C 0.00 6.26 3.18", "W 0.00 2.60 3.41", "C 0.00 0.53 4.11", "W 1.46 4.98 4.23", "C 1.46 2.89 5.02", "W 0.00 7.34 5.11", "C 0.00 5.26 5.86", "W 0.00 1.61 6.05", "C 1.46 7.63 6.76", "W 1.46 3.96 6.91", "C 1.46 1.89 7.70", "W 0.00 6.36 7.75", "C 0.00 4.25 8.49", "W 0.00 0.62 8.73", "C 1.46 6.64 9.37", "W 1.46 2.99 9.61", "W 0.00 5.35 10.29", "C 1.46 0.87 10.43", "C 0.00 3.36 11.22", "W 1.46 7.52 11.36", "C 1.46 1.02 11.95", "W 1.46 4.48 12.37", "W 0.00 2.16 13.10", "C 1.46 6.53 13.19", "C 0.00 4.20 13.96", "W 0.00 7.81 14.03", "C 1.46 1.82 14.75", "W 1.46 5.48 14.98", "C 1.46 7.55 15.69", "W 0.00 3.10 15.81", "C 0.00 5.19 16.59", "W 1.46 0.75 16.69", "C 1.46 2.82 17.43", "W 1.46 6.48 17.62", "C 0.00 0.45 18.34", "W 0.00 4.12 18.48", "C 0.00 6.19 19.28", "W 1.46 1.72 19.32", "C 1.46 3.83 20.06", "W 1.46 7.46 20.31", "C 0.00 1.44 20.94", "W 0.00 5.09 21.18", "W 1.46 2.73 21.86", "C 0.00 7.21 22.00", "C 1.46 4.72 22.80", "W 0.00 0.56 22.94"]}, "notes_on_the_results": {"doubts": ["In r²SCAN the cleaved cell is spin-polarised."]}, "run_times": ["search for the boundary's low forms, on the learned potential NEP89 (in LAMMPS) and the learned potential PET-MAD, 2 runs: 300 to 307 s each on 16 vCPUs (AMD EPYC).", "r²SCAN relaxation of the bulk, in our DFT code (2 atoms): 23 s on 16 vCPUs (AMD EPYC).", "r²SCAN relaxation of one form of the boundary, with single points of it and of the perfect crystal, in our DFT code, 2 runs (26 to 56 atoms): 220 to 271 s each on 16 vCPUs (AMD EPYC 9755, Intel Xeon).", "r²SCAN single points of the bicrystal and the perfect crystal, in our DFT code, 2 runs (26 to 56 atoms): 581 to 864 s each on 16 vCPUs (AMD EPYC 9755, Intel Xeon 6975P-C).", "search for the weakest cut, on the learned potential PET-MAD, 2 runs (52 to 104 atoms): 70 to 78 s each on 16 vCPUs (AMD EPYC, Intel Xeon).", "r²SCAN relaxation and single point of the cleaved cell, in our DFT code, 3 runs (32 to 52 atoms): 590 to 2,710 s each on 16 vCPUs (AMD EPYC, AMD EPYC 9755).", "search for the weakest cut, by annealing on broken bonds and then on the learned potential PET-MAD, 2 runs (52 to 104 atoms): 94 to 204 s each on 16 vCPUs (AMD EPYC, Intel Xeon).", "r²SCAN relaxation and single point of the cleaved cell, in our DFT code, 2 runs (104 atoms): 88 to 90 s each on one H100.", "r²SCAN single point of the bicrystal, on the k-points of its wider cleaved cell, in our DFT code (52 atoms): 23 s on one H100.", "PBEsol relaxation of the bulk, in our DFT code (2 atoms): 26 s on 16 vCPUs (AMD EPYC).", "PBEsol single points of the bicrystal and the perfect crystal, in our DFT code (26 atoms): 262 s on 16 vCPUs (AMD EPYC).", "PBEsol single point of the cleaved cell, in our DFT code (104 atoms): 25 s on one H100.", "PBEsol single point of the bicrystal, on the k-points of its wider cleaved cell, in our DFT code (52 atoms): 13 s on one H100.", "RPBE relaxation of the bulk, in our DFT code (2 atoms): 22 s on 16 vCPUs (AMD EPYC).", "RPBE single points of the bicrystal and the perfect crystal, in our DFT code (26 atoms): 315 s on 16 vCPUs (AMD EPYC).", "RPBE single point of the cleaved cell, in our DFT code (104 atoms): 31 s on one H100.", "RPBE single point of the bicrystal, on the k-points of its wider cleaved cell, in our DFT code (52 atoms): 13 s on one H100.", "search for the perfect crystal's weakest flat cut, on the learned potential PET-MAD (32 atoms): 26 s on 8 vCPUs (AMD EPYC)."]}